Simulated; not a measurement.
{"property": "segregation of a dopant, solute or vacancy to a planar fault", "host": "Cu", "host_structure": "fcc", "fault": "top of the slip by 1/2[1 -1 0] on (1 1 0)", "guest": "Mo on a site of Cu", "series": ["Guests on sites of Cu at the top of the slip by 1/2[1 -1 0] on (1 1 0) in fcc Cu"], "definition": "A segregation energy is that of the cell with the guest at a site, less that with it at the reference, 10.8 Å from the fault's middle. A negative one means that the fault binds the guest. The crystal has slipped by 0.50 of the vector, where its energy is highest, so a negative one lowers the barrier to slip.", "method": "r²SCAN, with plane waves and PAW, in a fixed periodic cell of 136 sites, in which the faults lie 22 Å apart and the guest 8.8 Å from its images. The learned potential PET-MAD, which knows no charge, relaxed 15 starts, with the guest or its neighbours pushed off each site. r²SCAN relaxed every atom, from each ideal site, keeping each start's symmetry, with each atomic plane's centre held sideways. The plane waves faded out smoothly about a cutoff of 450 eV, with Gaussian smearing of 0.2 eV, and energies are taken to zero width. It was relaxed on 4×4×1 k-points, and its energy is on 7×7×2. The DFT code's search for lower electronic states ran on each final structure, on the coarser mesh, and included magnetic ones. PBEsol and RPBE repeated the main sites as single points on r²SCAN's structures, at 360 and 360 eV. The structures were scaled by 0.997 for PBEsol and 1.027 for RPBE, which brings the pure host to that functional's own volume. There is no spin–orbit coupling, and no vibration or temperature. Neighbours are listed out to 3.08 Å, or to 1.22 times the nearest one's distance if that is more.", "known_errors": "These segregation energies haven't been checked against measurements. Wider or longer cells, or denser k-meshes, moved the energies of ten substitutional solutes in nonmagnetic elemental metals by 0.005 eV (5%) on average, and at most by 0.02. Larger cells weren't tried in compounds. A search with three times the starts and no symmetry changed one of 13 cases drawn at random, none of them an interstitial, by over 0.01 eV. That was Ni in TiN, by 0.06, which can leave its site in several directions. A metal's expansion is an estimate, corrected by the finer mesh's stress and a guessed stiffness, and can differ by 0.05 Å from its relaxed structure's.", "segregation_energy_on_the_site_nearest_the_fault's_middle_eV": {"r2SCAN": 0.096, "PBEsol": 0.114, "RPBE": 0.141}, "agreement": "The methods agree on the sign. They span 0.045, or 38% of their mean size.", "lowest_site_near_the_fault": {"height_ang": -1.9, "segregation_energy_eV": {"r2SCAN": -0.056, "PBEsol": -0.068, "RPBE": -0.043}}, "sites": [{"height_ang": -0.75, "segregation_energy_eV": {"r2SCAN": 0.096, "PBEsol": 0.114, "RPBE": 0.141}, "r2SCAN": {"without_the_guest": {"neighbours_ang": "2 Cu at 2.328, 1 Cu at 2.465, 4 Cu at 2.476, 2 Cu at 2.528, 2 Cu at 2.932", "bader_charge_e": -0.02}, "neighbours_ang": "2 Cu at 2.413, 4 Cu at 2.583, 2 Cu at 2.608, 1 Cu at 2.629, 2 Cu at 2.814", "move_off_the_site_ang": 0.17, "bader_charge_e": 0.6, "segregation_on_the_coarser_mesh_eV": 0.143}}, {"height_ang": -1.9, "segregation_energy_eV": {"r2SCAN": -0.056, "PBEsol": -0.068, "RPBE": -0.043}, "r2SCAN": {"without_the_guest": {"neighbours_ang": "4 Cu at 2.476, 2 Cu at 2.528, 4 Cu at 2.551, 1 Cu at 2.557, 2 Cu at 2.932", "bader_charge_e": 0.01}, "neighbours_ang": "4 Cu at 2.551, 2 Cu at 2.562, 4 Cu at 2.602, 1 Cu at 2.633, 2 Cu at 2.857", "move_off_the_site_ang": 0.06, "bader_charge_e": 0.59, "segregation_on_the_coarser_mesh_eV": -0.053}}, {"height_ang": -3.21, "segregation_energy_eV": {"r2SCAN": 0.018}, "r2SCAN": {"without_the_guest": {"neighbours_ang": "1 Cu at 2.465, 1 Cu at 2.514, 4 Cu at 2.520, 2 Cu at 2.528, 4 Cu at 2.551", "bader_charge_e": 0.0}, "neighbours_ang": "1 Cu at 2.531, 2 Cu at 2.563, 4 Cu at 2.571, 3 Cu at 2.581, 2 Cu at 2.583", "move_off_the_site_ang": 0.01, "bader_charge_e": 0.57, "segregation_on_the_coarser_mesh_eV": 0.027}}, {"height_ang": -9.52, "segregation_energy_eV": {"r2SCAN": -0.015}, "r2SCAN": {"without_the_guest": {"neighbours_ang": "12 Cu at 2.529", "bader_charge_e": 0.0}, "neighbours_ang": "2 Cu at 2.565, 8 Cu at 2.572, 2 Cu at 2.577", "move_off_the_site_ang": 0.0, "bader_charge_e": 0.56, "segregation_on_the_coarser_mesh_eV": -0.028}}, {"height_ang": 10.78, "role": "the reference", "stands_at_eV": 0.0, "r2SCAN": {"without_the_guest": {"neighbours_ang": "12 Cu at 2.529", "bader_charge_e": 0.0}, "neighbours_ang": "2 Cu at 2.564, 10 Cu at 2.573", "move_off_the_site_ang": 0.0, "bader_charge_e": 0.56}}], "relaxation_volume_at_the_reference_from_the_cell's_pressure_r2SCAN_ang3": 5.5, "clean_fault_r2SCAN": {"energy_mJ_per_m2": 772, "expansion_along_the_normal_ang": 0.07, "volume_for_each_site_ang3": 11.47}, "perfect_crystal_r2SCAN": {"space_group": "Fm-3m (225)", "unstrained_cell_to_which_the_indices_refer": {"a_ang": 3.576, "b_ang": 3.576, "c_ang": 3.576, "alpha": 90.0, "beta": 90.0, "gamma": 90.0}, "bulk_modulus_at_fixed_shape_and_sites_GPa": 162}, "structures_r2SCAN": {"about": "The atoms are those nearest the guest, in Å from it, with z along the fault's normal.", "cell_ang": [[5.057, -7.151, 0.0], [5.057, 7.151, 0.0], [0.0, -1.788, 21.56]], "at_a_height_of_-0.75_ang": ["Mo 0.000 0.000 0.000", "Cu 0.000 1.913 1.467", "Cu 0.000 -1.917 1.467", "Cu -1.281 -1.789 -1.351", "Cu 1.281 -1.789 -1.351", "Cu 1.283 1.794 -1.343", "Cu -1.283 1.794 -1.343", "Cu 2.599 0.000 -0.213", "Cu -2.599 0.000 -0.213", "Cu 0.000 0.005 -2.629", "Cu 1.236 0.000 2.529", "Cu -1.236 0.000 2.529", "Cu -2.459 -1.765 1.309", "Cu 2.459 -1.765 1.309", "Cu 2.460 1.769 1.305", "Cu -2.460 1.769 1.305", "Cu 0.000 -3.541 -0.189", "Cu 0.000 3.545 -0.181", "Cu 2.533 0.002 -2.655", "Cu -2.533 0.002 -2.655", "Cu 0.000 -1.811 3.856", "Cu 0.000 1.815 3.856", "Cu 2.531 3.579 -0.167", "Cu -2.531 3.579 -0.167", "Cu 3.806 1.811 -1.342", "Cu -3.806 1.811 -1.342", "Cu 0.000 3.570 -2.651", "Cu 0.000 -3.567 -2.657", "Cu -1.260 -1.781 -3.898", "Cu 1.260 -1.781 -3.898"], "at_the_reference": ["Mo 0.000 0.000 0.000", "Cu 2.564 0.000 0.000", "Cu -2.564 0.000 0.000", "Cu 1.287 -1.816 -1.290", "Cu 1.287 1.816 1.290", "Cu -1.287 -1.816 -1.290", "Cu -1.287 1.816 1.290", "Cu 1.287 -1.818 1.287", "Cu 1.287 1.818 -1.287", "Cu -1.287 -1.818 1.287", "Cu -1.287 1.818 -1.287", "Cu 0.000 0.003 -2.576", "Cu 0.000 -0.003 2.576", "Cu 0.000 3.562 0.003", "Cu 0.000 -3.562 -0.003", "Cu 2.529 0.000 -2.533", "Cu 2.529 0.000 2.533", "Cu -2.529 0.000 -2.533", "Cu -2.529 0.000 2.533", "Cu -2.528 -3.576 0.000", "Cu -2.528 3.576 0.000", "Cu 0.000 -3.582 2.543", "Cu 0.000 3.582 -2.543", "Cu 3.801 -1.796 1.271", "Cu 3.801 1.796 -1.271", "Cu -3.801 -1.796 1.271", "Cu -3.801 1.796 -1.271", "Cu 0.000 3.581 2.546", "Cu 0.000 -3.581 -2.546", "Cu 1.260 -1.785 -3.815"]}, "run_times": ["r²SCAN relaxation of the perfect crystal, in the DFT code (1 atoms): 12 s on 8 vCPUs (AMD EPYC).", "r²SCAN single points of the perfect crystal, in the DFT code (17 atoms): 338 s on 8 vCPUs (AMD EPYC).", "r²SCAN relaxations and single points along a slip, in the DFT code (17 atoms): 1,095 s on 16 vCPUs (AMD EPYC).", "a search of a guest's sites and forms on the learned potential PET-MAD (136 atoms): 67 s on 16 vCPUs (AMD EPYC).", "r²SCAN runs of the wide cell without a guest, in the DFT code, 2 runs (136 atoms): 240 to 1,100 s each on 16 vCPUs (AMD EPYC 9755, Intel Xeon).", "r²SCAN relaxation and single point of a guest at one site, in the DFT code, 5 runs (136 atoms): 3,044 to 7,393 s each on 16 vCPUs (AMD EPYC 9755, Intel Xeon, Intel Xeon Platinum 8259CL).", "PBEsol search for the perfect crystal's volume, in the DFT code (1 atoms): 4 s on 8 vCPUs (AMD EPYC).", "PBEsol single points on r²SCAN's structures, in the DFT code, 3 runs (136 atoms): 749 to 1,997 s each on 16 vCPUs (Intel Xeon).", "RPBE search for the perfect crystal's volume, in the DFT code (1 atoms): 6 s on 8 vCPUs (AMD EPYC).", "RPBE single points on r²SCAN's structures, in the DFT code, 3 runs (136 atoms): 640 to 1,722 s each on 16 vCPUs (Intel Xeon, Intel Xeon 6975P-C)."]}